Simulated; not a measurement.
{"material": "P4/mmm FeNi(001) on I-42m Cu₂CdGeSe₄(001)", "family": "metals on semiconductors and insulators", "design": {"substrate": "Cu2CdGeSe4", "film": "FeNi", "fit": 1}, "method": "One abrupt interface between two stoichiometric slabs in vacuum, at 0 K, with the film strained to the substrate. Indices are on the axes of each space group's standard setting. Each crystal was relaxed beforehand in r²SCAN+rVV10 in VASP. The learned potential PET-MAD ranked its faces and endings, and with D3 chose the arrangement, and but for magnetic metals and some other magnets set the film's thinning and inner displacements and each slab's far face, which DFT holds as they are. r²SCAN+rVV10 in our DFT code (PAW, 480 eV, dipole correction) relaxed up to 6 Å on each side of the interface, and the same atoms of each slab alone, for up to three pairs of endings. The values are those of the pair with the highest work of separation less the cost of its two cuts, which is the potential's less what the bare slabs gain in DFT. Band edges are those of the unstrained bulk crystals in HSE06, plus any spin–orbit shift from r²SCAN in VASP, lined up by the atoms' potentials in each slab's middle, and followed to the interface along any field there.", "check_against_measurements": {"summary": "The barriers were compared with published measurements on 249 pairs, whatever face was measured and with a pair's two barriers related by its measured gap, and were 0.45 eV off for electrons and 0.53 for holes (root mean square), with the largest misses on wide gaps. Their differences between two substrates under one metal beat predicting none, though for electrons only narrowly without the gaps of over 5 eV, but those between two metals on one substrate didn't: they were 0.44 eV off against 0.38, though 70% of those measured at 0.2 eV or more had the right sign. The works were compared with those of 62 pairs, mostly from liquid drops on ceramics or glass and then raised by 28% (the median by which the solid metals' calculated surface energies exceed their liquids' measured surface tensions), and were 0.76 J/m² too high on average, most of all on nitrides, SiC and diamond, and their differences were worse than predicting none (1.04 against 0.54 J/m²). The dipole is unchecked. Where two metals' barriers were calculated to differ by 0.65 eV or more, the measured difference was typically a third of that, so a ranking of metals is the calculation's, and may not hold in real contacts. The 25 electron barriers that were calculated at 0.6 eV or less, with 1.5 eV or more for holes, were 0.5 eV too low on average. About a fifth of the library was added after this comparison: most of its magnets, ordered alloys and semimetals, every crystal of over 24 atoms, and those with Pr, Nd or a noble gas. Eleven electron barriers with those metals, seven of them Cr's, were then 0.77 eV off, or 0.43 without Cr on BN, which was 2.2 eV too low. Three more were stopped unfinished.", "properties": {"electron barrier": {"bar": "missed, with an error in a change of substrate of 0.63 eV, against a bar of 0.40 and 1.31 for predicting no change", "least_change_taken_as_resolved": "0.65 eV"}, "hole barrier": {"bar": "missed, with an error in a change of substrate of 0.80 eV, against a bar of 0.40 and 1.71 for predicting no change", "least_change_taken_as_resolved": "0.8 eV"}}, "failed": {"a barrier's change between two metals on one substrate": "an error of 0.44 eV, against a bar of 0.40 and 0.38 for predicting no change", "work of separation": "an error in a change of 1.04 J/m², against a bar of 0.45 and 0.54 for predicting no change"}}, "warnings": ["r²SCAN often makes a magnetic metal's moments too large, as it may FeNi's.", "Nothing tests how far the two crystals would react in time, or whether this interface could be grown. Other faces, endings or oxygen contents can give very different values."], "caution": "Some of these results are doubtful; see the notes after them.", "substrate": {"formula": "Cu2CdGeSe4", "space_group": "I-42m", "lattice_lengths_A": [5.754, 5.754, 11.037], "face": "(001)", "cells_in_the_ending": 1, "outer_planes_before_relaxing": "Cu, Se₂ at 1.3 Å, CdGe at 2.8 Å (the cut goes through a plane of Cu₂, and leaves it partly filled, with Cu)", "on_the_relaxed_bare_face": "each element's outermost atom lies at a depth of 0.0 Å for Cu, 0.1 Å for Se, 1.5 Å for Cd and 1.6 Å for Ge", "hse06_gap_eV": 0.83, "r2scan_rvv10_gap_without_spin_orbit_coupling_eV": 0.17, "spin_orbit_coupling_included": true, "bare_ionisation_energy_eV": 5.3, "bare_electron_affinity_eV": 4.47}, "film": {"formula": "FeNi", "space_group": "P4/mmm", "lattice_lengths_A": [2.498, 2.498, 3.536], "face": "(001)", "cells_in_the_ending": 1, "outer_planes_before_relaxing": "Ni, Fe at 1.8 Å", "on_the_relaxed_bare_face": "each element's outermost atom lies at a depth of 0.0 Å for Ni and 1.6 Å for Fe", "note": "The lattice lengths are the unstrained crystal's, and the bare levels the strained film's.", "bare_work_function_eV": 4.49}, "fit": "5 cells of FeNi(001) on 1 of Cu₂CdGeSe₄(001), with [2-10] along [100], in 33.1 Å² and 72 atoms; the film is strained by +3.0% and +3.0% in the plane and −3.3% along its normal", "values": {"electron_barrier_eV": 0.35, "hole_barrier_eV": 0.47, "work_of_separation_J_per_m2": 2.16, "shortest_distance_across_A": 2.33, "interface_dipole_eV": -0.33}, "standard_errors": {"electron_barrier_eV": 0.2, "hole_barrier_eV": 0.2, "interface_dipole_eV": 0.2}, "definitions": {"electron_barrier_eV": "The substrate's conduction edge less the Fermi level.", "hole_barrier_eV": "The Fermi level less the substrate's valence edge.", "work_of_separation_J_per_m2": "The energy to part the interface into two relaxed slabs, with the film still strained.", "shortest_distance_across_A": "The shortest distance between an atom of the substrate and one of the film.", "interface_dipole_eV": "How far joining raises the film's levels against the substrate's, from where a common vacuum level puts them.", "standard_errors": "Rough allowances for tied endings, a field in a slab, charge in r²SCAN's bands or a semimetal's gap on the k-mesh. They aren't statistical, and leave out the method's own error."}, "search": ["the learned potential PET-MAD, with D3's dispersion, relaxed 32 placings of 2 pairs of endings, and has a work of separation of 2.12 J/m² for this one", "Cu₂CdGeSe₄ ends, before relaxing and in one cell of its face, in Cu, Se₂ at 1.3 Å, CdGe at 2.8 Å (the cut goes through a plane of Cu₂, and leaves it partly filled, with Cu)", "FeNi ends, before relaxing and in one cell of its face, in Ni, Fe at 1.8 Å", "the potential has no spin, and was given Cr in place of Fe", "in the search, magnetic FeNi kept its bulk's structure throughout"], "other_endings": ["in the same DFT with FeNi ending in Fe, Ni at 1.8 Å, which ranks 0.21 J/m² behind: electron barrier −0.02 eV, hole barrier 0.85 eV, dipole +0.28 eV and work of separation 2.02 J/m², with a bare work function of 4.73 eV for FeNi and Fe–Se nearest across (its joined cell's furthest atom, of Cu, moved 2.02 Å; less sure, for charge in r²SCAN's own bands, a negative barrier and a rearranged joined cell)"], "bonding": "shortest distance across 2.33 Å (Ni–Se, the film's atom first); contacts within 1.17 times their covalent radii and 0.7 Å of both atoms' shortest: Ni–Se 18.1 per nm² at 2.33–2.49 Å, Ni–Cu 12.1 per nm² at 2.51–2.56 Å", "magnetism": ["bulk FeNi is ferromagnetic, with 2.9 µB on Fe and 0.7 µB on Ni and 3.5 µB for each formula unit, which came lowest from 10 collinear starts in VASP's r²SCAN before it was relaxed, by 135 meV for each magnetic atom; longer and non-collinear orders weren't tried, and the real crystal's may differ", "in our DFT code's spheres, which differ from VASP's, its magnetic atoms nearest the interface have 0.7 µB on Ni, against 0.8 µB on Ni at the bare face; inside the slab they have 0.8 µB on Ni and 3.0 µB on Fe", "with spins started as in the bulk, the joined cell has 72.8 µB, and its parts 73.4"], "moments_of_the_structures_atoms_bohr_magnetons": [0.0, 0.0, 0.0, 0.0, 0.0, 0.0, 0.0, 0.0, 0.0, 0.0, 0.0, 0.0, 0.0, 0.0, 0.0, 0.0, 0.0, 0.0, 0.0, 0.0, -0.0, 0.0, 0.0, 0.01, 0.01, 0.02, 0.01, -0.0, 0.0, 0.03, 0.04, 0.01, 3.12, 0.82, 2.99, 0.81, 2.99, 0.83, 3.01, 0.68, 3.12, 0.82, 2.99, 0.82, 2.99, 0.82, 3.02, 0.72, 3.12, 0.82, 2.99, 0.8, 2.99, 0.83, 3.01, 0.68, 3.12, 0.82, 2.99, 0.8, 2.99, 0.83, 3.01, 0.69, 3.12, 0.82, 2.99, 0.81, 2.98, 0.82, 2.98, 0.7], "structure": {"cell_A": [[5.754, 0.0, 0.0], [0.0, 5.754, 0.0], [0.0, 0.0, 48.0]], "symbols": "Cu Se Se Cd Ge Se Se Cu Cu Se Se Cd Ge Se Se Cu Cu Se Se Cd Ge Se Se Cu Cu Se Se Cd Ge Se Se Cu Fe Ni Fe Ni Fe Ni Fe Ni Fe Ni Fe Ni Fe Ni Fe Ni Fe Ni Fe Ni Fe Ni Fe Ni Fe Ni Fe Ni Fe Ni Fe Ni Fe Ni Fe Ni Fe Ni Fe Ni", "substrate_atoms": 32, "positions_from_the_learned_potential_A": [[2.88, 0.01, 7.27], [1.17, 4.33, 7.32], [4.6, 1.44, 7.32], [2.87, 2.88, 8.78], [5.75, 5.75, 8.85], [4.41, 4.42, 10.34], [1.34, 1.33, 10.34], [5.75, 2.88, 11.59], [2.88, 5.75, 11.59], [4.2, 1.55, 12.85], [1.55, 4.2, 12.85], [0.0, 0.0, 14.35], [2.88, 2.88, 14.35], [1.55, 1.55, 15.84], [4.2, 4.2, 15.84], [2.88, 0.0, 17.1], [0.0, 2.88, 17.1], [1.33, 4.43, 18.37], [4.43, 1.33, 18.37], [2.88, 2.88, 19.86], [0.0, 0.0, 19.86], [4.43, 4.43, 21.36], [1.33, 1.33, 21.36], [5.75, 2.88, 22.68], [2.84, 5.72, 22.58], [4.14, 1.52, 23.82], [1.61, 4.19, 23.93], [0.03, 0.01, 25.26], [3.16, 3.01, 25.49], [1.13, 2.05, 26.72], [3.77, 0.15, 27.26], [4.91, 3.59, 27.0], [4.87, 3.64, 40.73], [5.45, 5.37, 39.02], [4.87, 3.64, 37.31], [5.45, 5.37, 35.6], [4.87, 3.64, 33.9], [5.45, 5.37, 32.19], [4.87, 3.64, 30.48], [5.45, 5.37, 28.77], [0.27, 1.34, 40.73], [0.85, 3.06, 39.02], [0.27, 1.34, 37.31], [0.85, 3.06, 35.6], [0.27, 1.34, 33.9], [0.85, 3.06, 32.19], [0.27, 1.34, 30.48], [0.85, 3.06, 28.77], [2.57, 2.49, 40.73], [3.15, 4.21, 39.02], [2.57, 2.49, 37.31], [3.15, 4.21, 35.6], [2.57, 2.49, 33.9], [3.15, 4.21, 32.19], [2.57, 2.49, 30.48], [3.15, 4.21, 28.77], [3.72, 0.19, 40.73], [4.3, 1.91, 39.02], [3.72, 0.19, 37.31], [4.3, 1.91, 35.6], [3.72, 0.19, 33.9], [4.3, 1.91, 32.19], [3.72, 0.19, 30.48], [4.3, 1.91, 28.77], [1.42, 4.79, 40.73], [2.0, 0.76, 39.02], [1.42, 4.79, 37.31], [2.0, 0.76, 35.6], [1.42, 4.79, 33.9], [2.0, 0.76, 32.19], [1.42, 4.79, 30.48], [2.0, 0.76, 28.77]], "relaxed_positions_A": [[2.88, 0.01, 7.27], [1.17, 4.33, 7.32], [4.6, 1.44, 7.32], [2.87, 2.88, 8.78], [5.75, 5.75, 8.85], [4.41, 4.42, 10.34], [1.34, 1.33, 10.34], [5.75, 2.88, 11.59], [2.88, 5.75, 11.59], [4.2, 1.55, 12.85], [1.55, 4.2, 12.85], [0.0, 0.0, 14.35], [2.88, 2.88, 14.35], [1.55, 1.55, 15.84], [4.2, 4.2, 15.84], [2.88, 0.0, 17.1], [0.0, 2.88, 17.1], [1.33, 4.43, 18.37], [4.43, 1.33, 18.37], [2.88, 2.88, 19.86], [0.0, 0.0, 19.86], [4.43, 4.43, 21.36], [1.33, 1.33, 21.36], [5.75, 2.86, 22.68], [2.83, 5.71, 22.58], [4.14, 1.51, 23.83], [1.62, 4.18, 23.92], [0.04, -0.0, 25.27], [3.16, 3.03, 25.5], [1.11, 2.08, 26.73], [3.77, 0.16, 27.31], [4.92, 3.62, 27.02], [4.87, 3.65, 40.72], [5.44, 5.37, 39.01], [4.87, 3.65, 37.3], [5.44, 5.37, 35.59], [4.87, 3.65, 33.88], [5.44, 5.37, 32.17], [4.87, 3.65, 30.46], [5.48, 5.34, 28.78], [0.26, 1.34, 40.72], [0.84, 3.07, 39.01], [0.26, 1.34, 37.3], [0.84, 3.07, 35.59], [0.26, 1.34, 33.88], [0.84, 3.07, 32.17], [0.26, 1.35, 30.47], [0.85, 3.09, 28.82], [2.56, 2.49, 40.72], [3.14, 4.22, 39.01], [2.56, 2.49, 37.3], [3.14, 4.22, 35.59], [2.56, 2.49, 33.88], [3.14, 4.22, 32.17], [2.56, 2.48, 30.46], [3.14, 4.19, 28.77], [3.72, 0.19, 40.72], [4.29, 1.92, 39.01], [3.72, 0.19, 37.3], [4.29, 1.92, 35.59], [3.72, 0.19, 33.88], [4.29, 1.92, 32.17], [3.7, 0.19, 30.47], [4.3, 1.92, 28.79], [1.41, 4.8, 40.72], [1.99, 0.77, 39.01], [1.41, 4.8, 37.3], [1.99, 0.77, 35.59], [1.41, 4.8, 33.88], [1.99, 0.77, 32.17], [1.43, 4.8, 30.46], [1.93, 0.8, 28.7]], "largest_force_eV_per_A": 0.026}, "notes_on_the_results": {"known_limit": "Against measurements of liquid metals on crystals with a gap, this method's works of separation did worse than predicting no change. They are those of ideal, clean faces, and can be many times the measured ones, above all on diamond, SiC and nitrides. Our DFT code often warns that a k-mesh, which is shifted off Γ, lacks the crystal's symmetry. For 107 bulk crystals with that warning, the HSE06 gaps were within 0.1 eV of VASP's. Its effect on the slabs is untested. ", "warnings": ["Cu₂CdGeSe₄'s bare levels, and so the dipole, are those of its partly filled plane, and may be far from a real surface's. So may the line-up, where the crystals hardly bond.", "The Fermi level has reached r²SCAN's own valence band, whose carriers hold it back, so the barriers are less sure. The edges are read just behind the relaxed atoms.", "The joined cell has rearranged, moving an atom of Se in Cu₂CdGeSe₄ by 1.8 Å, and another search could end elsewhere."]}, "run_times": ["structure search with the learned potential PET-MAD and D3 (72 atoms): 146 s on 16 vCPUs (AMD EPYC).", "r²SCAN+rVV10 potentials and edges of a bulk crystal in our DFT code (8 atoms): 15 s on 16 vCPUs (AMD EPYC).", "HSE06 band edges of a bulk crystal in our DFT code (8 atoms): 19 s on 16 vCPUs (AMD EPYC).", "r²SCAN+rVV10 relaxation of a slab in our DFT code, 5 runs (32 to 72 atoms): 97 to 2,634 s each on 16 vCPUs (Intel Xeon).", "r²SCAN+rVV10 single point of a slab in our DFT code, 2 runs (72 atoms): 407 to 496 s each on 60 vCPUs (Intel Xeon).", "r²SCAN+rVV10 single point of a slab in our DFT code, 3 runs (32 to 40 atoms): 43 to 156 s each on 16 vCPUs (AMD EPYC, Intel Xeon)."]}